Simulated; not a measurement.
{"material": "perovskite BaTiO₃ with 1 Ca for Ba and 1 Zr for Ti in 8 formula units, with its cations in a quasi-random order, stress-free", "wanted": "its energy against competing phases", "series": ["perovskite ATiO₃ with 1 Ca for A and 1 Zr for Ti in 8 formula units, with its cations in a quasi-random order, stress-free: A changes", "perovskite BaTiO₃ with 1 M for Ba and 1 Zr for Ti in 8 formula units, with its cations in a quasi-random order, stress-free: M changes", "perovskite BaTiO₃ with n times 1 Ca for Ba and 1 Zr for Ti, with its cations in a quasi-random order, stress-free: the share changes", "perovskite BaTiO₃ with 1 Ca for Ba and 1 M for Ti in 8 formula units, with its cations in a quasi-random order, stress-free: M changes", "perovskite BaTiO₃ with 1 Ca for Ba in 8 formula units, made neutral, with its cations in a quasi-random order, stress-free: what makes it neutral changes"], "method": "Plane-wave PAW DFT in VASP 6.6.1 (a patched build, r10), at 0 K and without spin, in a neutral periodic cell, Ba₇CaTi₇ZrO₂₄. It has a cutoff of 600 eV, mostly the GW potentials, a correction for Pulay stress, and 8 k-points, moved a quarter of a step off Γ. Its cations' order is the one in that cell whose pair correlations are nearest to a random alloy's. The learned potential PET-MAD searched for distortions from 34 shaken starts, and PBEsol relaxed its lowest 3 minima and went on from the lowest. Each functional relaxed the atoms and the lattice itself, and went on downhill wherever a vibration at Γ was unstable, alone or with a strain, whose stiffness was taken from the learned potential. So only distortions with this cell's period were tried. PBEsol then relaxed the cell again from forms in which some or all of its oppositely polarised chains of octahedra were made parallel, and from the forms into which a field of 1 MV/cm, in any functional, had switched it while storing under a quarter of its work. The forms that the field gave in r²SCAN+rVV10 were also relaxed in their own functional. The other functionals relaxed PBEsol's lowest too, and each kept its own lowest. Each other phase has its own search and relaxations, in a cell and on a k-mesh of its own. HSE06's energies are for the r²SCAN+rVV10 structures, as PBEsol's on a fine k-mesh plus the hybrid's change from it on a coarse one.", "definitions": "A formula unit is that of the undoped host, BaTiO₃, with its share of any added or missing atoms. Energies have no zero-point or thermal part, and no surfaces. A cell's framework is the bonds of the cations on Ti's sites, up to 1.3 times each one's mean length. The cell counts as its phase while it keeps most of the ideal framework's bonds, gains few others, and keeps roughly its shape, so it may be tilted, distorted, or rebuilt around a dopant. Coordinations are Hoppe's effective ones. Other compounds of these elements, which weren't tried, may lie lower.", "known_errors": ["These energies have no check against measurements for such oxides.", "In four cases, finer k-meshes moved these energies by up to 1.5 meV per formula unit (6% of that difference), and HSE06's by up to 4 meV (1% of that one).", "A doped cell is one arrangement, and not an average over them. So the arrangement, and the cell's shape, can decide the sign of a change, and of a trend with the share.", "The learned potential slightly favours polar forms. Of the first 135 cells that were searched again from another seed, two ended lower, by 1 and 4 meV per formula unit. "], "a_formula_unit_could_split_into": {"perovskite BaTiO₃": 0.875, "perovskite CaZrO₃": 0.125}, "its energy over the compounds into which it could split, in meV per formula unit": {"r²SCAN+rVV10": 52.6, "PBEsol": 54.2, "LDA": 70.3, "HSE06": 36.6, "methods_agree_on_the_sign": "yes"}, "each_phase_in_r²SCAN+rVV10": {"perovskite": {"space_group": "R3m", "a_b_c_A": [4.017, 4.017, 4.017], "volume_per_formula_unit_A3": 64.81, "mean_bond_A_and_coordination": {"Ba": [2.843, 11.9], "Ca": [2.659, 8.8], "Ti": [1.94, 5.1], "Zr": [2.084, 6.0]}, "framework's_bonds": {"ideal": 48, "lost": 0, "new": 0}, "largest_shift_from_an_ideal_site_A": 0.4, "HSE06_gap_eV": 3.99}, "perovskite BaTiO₃": {"space_group": "R3m", "a_b_c_A": [4.005, 4.005, 4.007], "volume_per_formula_unit_A3": 64.27, "mean_bond_A_and_coordination": {"Ba": [2.829, 11.9], "Ti": [1.952, 5.1]}, "framework's_bonds": {"ideal": 24, "lost": 0, "new": 0}, "largest_shift_from_an_ideal_site_A": 0.19, "HSE06_gap_eV": 3.87}, "perovskite CaZrO₃": {"space_group": "Pnma", "a_b_c_A": [4.003, 4.003, 3.995], "volume_per_formula_unit_A3": 63.97, "mean_bond_A_and_coordination": {"Ca": [2.438, 6.3], "Zr": [2.098, 6.0]}, "framework's_bonds": {"ideal": 24, "lost": 0, "new": 0}, "largest_shift_from_an_ideal_site_A": 0.65, "HSE06_gap_eV": 5.68}}, "run_times": ["a search with the learned potential PET-MAD, 3 runs (20 to 40 atoms): 64 to 358 s each on 16 vCPUs (AMD EPYC).", "PBEsol relaxation in VASP, 12 runs (40 atoms): 433 to 1,290 s each on 32 vCPUs (AMD EPYC, Intel Xeon).", "PBEsol forces on displaced atoms in VASP, 16 runs (40 atoms): 1,184 to 2,735 s each on 32 vCPUs (AMD EPYC, Intel Xeon).", "r²SCAN+rVV10 relaxation in VASP, 10 runs (40 atoms): 987 to 3,278 s each on 32 vCPUs (AMD EPYC, Intel Xeon).", "PBEsol permittivity and Born charges by perturbation theory in VASP, 4 runs (40 atoms): 1,998 to 4,640 s each on 32 vCPUs (AMD EPYC, Intel Xeon).", "r²SCAN+rVV10 forces on displaced atoms in VASP, 8 runs (40 atoms): 1,333 to 2,154 s each on 32 vCPUs (AMD EPYC, Intel Xeon).", "r²SCAN+rVV10 relaxation under constant forces in VASP, 14 runs (40 atoms): 781 to 2,253 s each on 32 vCPUs (AMD EPYC, Intel Xeon).", "PBEsol relaxation under constant forces in VASP, 6 runs (40 atoms): 291 to 1,305 s each on 32 vCPUs (AMD EPYC, Intel Xeon).", "LDA relaxation in VASP, 2 runs (40 atoms): 333 to 1,114 s each on 32 vCPUs (Intel Xeon).", "LDA forces on displaced atoms in VASP, 3 runs (40 atoms): 368 to 1,278 s each on 32 vCPUs (AMD EPYC).", "LDA permittivity and Born charges by perturbation theory in VASP, 2 runs (40 atoms): 1,411 to 2,066 s each on 32 vCPUs (AMD EPYC).", "LDA relaxation under constant forces in VASP, 4 runs (40 atoms): 346 to 1,002 s each on 32 vCPUs (AMD EPYC, Intel Xeon).", "r²SCAN+rVV10 levels on a fine mesh in VASP (40 atoms): 1,089 s on 32 vCPUs (AMD EPYC).", "PBEsol levels on a fine mesh in VASP, 2 runs (40 atoms): 405 to 719 s each on 32 vCPUs (AMD EPYC, Intel Xeon).", "LDA levels on a fine mesh in VASP (40 atoms): 682 s on 32 vCPUs (AMD EPYC).", "HSE06 single point in VASP, 3 runs (20 to 40 atoms): 410 to 862 s each on 32 vCPUs (AMD EPYC).", "dielectric-dependent hybrid single point in VASP (40 atoms): 751 s on 32 vCPUs (AMD EPYC).", "PBEsol relaxation in VASP, 6 runs (20 atoms): 86 to 265 s each on 16 vCPUs (AMD EPYC, Intel Xeon).", "PBEsol forces on displaced atoms in VASP, 4 runs (20 atoms): 560 to 845 s each on 16 vCPUs (AMD EPYC).", "r²SCAN+rVV10 relaxation in VASP, 2 runs (20 atoms): 628 to 686 s each on 16 vCPUs (AMD EPYC).", "PBEsol permittivity and Born charges by perturbation theory in VASP, 2 runs (20 atoms): 764 to 1,120 s each on 16 vCPUs (AMD EPYC, Intel Xeon).", "r²SCAN+rVV10 forces on displaced atoms in VASP, 4 runs (20 atoms): 710 to 871 s each on 16 vCPUs (AMD EPYC).", "LDA relaxation in VASP, 2 runs (20 atoms): 154 to 174 s each on 16 vCPUs (AMD EPYC, Intel Xeon).", "LDA forces on displaced atoms in VASP, 2 runs (20 atoms): 442 to 547 s each on 16 vCPUs (AMD EPYC).", "PBEsol levels on a fine mesh in VASP, 2 runs (20 atoms): 126 to 291 s each on 16 vCPUs (AMD EPYC)."]}